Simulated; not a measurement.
{"formula": "La4Pt3Sn", "space_group": "Pmm2", "property": "plasma frequency and Fermi velocity", "method": {"name": "r²SCAN", "program": "The DFT code and BoltzTraP2 26.3.1", "known_error": "In our tests on 28 metals, its plasma frequencies missed the measured ones by 13% in the median and were mostly too high, most of all in the magnets Fe and FeSn, at 1.7 and 2.6 times the measured."}, "notes": ["BoltzTraP2 interpolated the bands from 168 irreducible k-points. The sums over the Fermi surface are at 300 K, without spin–orbit coupling. The plasma frequency is Drude's, unscreened. All electrons are taken to have one mean free path λ, which isn't calculated. Correlations that make electrons heavier are left out."], "values": {"plasma_frequency_eV": 3.38, "rms_fermi_velocity_1e5_m_per_s": 4.45, "resistivity_times_mean_free_path_1e-16_ohm_m2": 20.1, "lowest_plasma_frequency_eV": 1.65, "highest_plasma_frequency_eV": 4.09, "resistivity_times_mean_free_path_along_best_axis_1e-16_ohm_m2": 14.2, "resistivity_times_mean_free_path_along_worst_axis_1e-16_ohm_m2": 69.6}, "structure": {"cell": {"a": 4.183, "b": 4.542, "c": 11.384}, "sites": [["La", "1a", 0, 0, 0], ["La", "1b", 0, 0.5, 0.2967], ["La", "1c", 0.5, 0, 0.5109], ["La", "1d", 0.5, 0.5, 0.7681], ["Pt", "1a", 0, 0, 0.7358], ["Pt", "1b", 0, 0.5, 0.5602], ["Pt", "1c", 0.5, 0, 0.2435], ["Sn", "1d", 0.5, 0.5, 0.0718]], "relaxed_in": "r²SCAN", "starting_structure": "a guess, made by putting other elements into a known structure and scaling its cell"}, "ground_state": {"method": "r²SCAN", "program": "dft", "energy_above_hull_meV_per_atom": 49, "magnetic_order": "none"}, "notes_on_the_results": {"notes": ["The plasma frequency is 4.09 eV along b, 3.84 along a and 1.65 along c, with a root mean square of 3.38. On their own k-mesh, these sums have 0.60 states per eV and atom at the Fermi level.", "The resistivity times λ is 14.2 × 10⁻¹⁶ Ω m² along b, 15.5 along a and 69.6 along c, with a harmonic mean of 20.1."]}, "run_times": {"this_property": ["r²SCAN single point with band energies (8 atoms, 210 k-points, bands at 72 k-points): 42 s on 4 vCPUs (Intel Xeon).", "r²SCAN single point with band energies, 2 runs (8 atoms, 210 k-points): 16 s (bands at 168 k-points) and 27 s (bands at 320 k-points) on 16 vCPUs (AMD EPYC).", "BoltzTraP2, band interpolation and Boltzmann transport, 2 runs (8 atoms, 7 bands): 4 s (72 irreducible k-points) and 6 s (168 irreducible k-points) on 4 vCPUs (Intel Xeon).", "Together these used 15 vCPU-minutes."]}}